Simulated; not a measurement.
{"material": "Cmcm CaSO₄(100) on I-42d CuBSe₂(101)", "family": "junctions of semiconductors and insulators", "design": {"substrate": "CuBSe2", "film": "CaSO4", "fit": 1}, "method": "One abrupt interface between two stoichiometric slabs in vacuum, at 0 K, with the film strained to the substrate. Indices are on the axes of each space group's standard setting. Each crystal was relaxed beforehand in r²SCAN+rVV10 in VASP. The learned potential PET-MAD ranked its faces and endings, and with D3 chose the arrangement, and but for magnetic metals and some other magnets set the film's thinning and inner displacements and each slab's far face, which DFT holds as they are. r²SCAN+rVV10 in our DFT code (PAW, 480 eV, dipole correction) relaxed up to 6 Å on each side of the interface, and the same atoms of each slab alone, for up to three pairs of endings. The values are those of the pair with the highest work of separation less the cost of its two cuts, which is the potential's less what the bare slabs gain in DFT. Band edges are those of the unstrained bulk crystals in HSE06, plus any spin–orbit shift from r²SCAN in VASP, lined up by the atoms' potentials in each slab's middle, and followed to the interface along any field there.", "check_against_measurements": {"summary": "The valence offsets were compared with published measurements on 103 pairs, whatever face was measured, and the conduction offsets on 40, many of them derived from measured gaps. They were 0.91 and 0.93 eV off (root mean square). Half of the valence offsets were within 0.38 eV, but 19 missed by over 1 eV, and the worst by 3.9 eV. Sorted afterwards, those with a face that is said to be made neutral by a partly filled plane, or with a warning of a field, did no better than predicting no change, and those with a gap of over 6 eV were about 1.2 eV off. The work and the dipole are unchecked. About a fifth of the library was added after this comparison: most of its magnets, ordered alloys and semimetals, every crystal of over 24 atoms, and those with Pr, Nd or a noble gas.", "properties": {"valence offset": {"bar": "missed, with a mean error in a change of 0.92 eV, against a bar of 0.35 and 1.76 for predicting no change", "least_change_taken_as_resolved": "0.95 eV"}, "conduction offset": {"bar": "missed, with a mean error in a change of 0.70 eV, against a bar of 0.35 and 1.42 for predicting no change", "least_change_taken_as_resolved": "0.95 eV"}}}, "known_limit": "Our DFT code often warns that a k-mesh, which is shifted off Γ, lacks the crystal's symmetry. For 107 bulk crystals with that warning, the HSE06 gaps were within 0.1 eV of VASP's. Its effect on the slabs is untested.", "warnings": ["Nothing tests how far the two crystals would react in time, or whether this interface could be grown. Other faces, endings or oxygen contents can give very different values."], "substrate": {"formula": "CuBSe2", "space_group": "I-42d", "lattice_lengths_A": [5.273, 5.273, 9.643], "face": "(101)", "cells_in_the_ending": 1, "outer_planes_before_relaxing": "Cu, Se at 0.6 Å, Cu at 1.2 Å, Se at 1.9 Å", "on_the_relaxed_bare_face": "each element's outermost atom lies at a depth of 0.0 Å for Se, 0.3 Å for Cu and 1.9 Å for B", "hse06_gap_eV": 2.34, "r2scan_rvv10_gap_without_spin_orbit_coupling_eV": 1.66, "spin_orbit_coupling_included": true, "bare_ionisation_energy_eV": 5.24, "bare_electron_affinity_eV": 2.9}, "film": {"formula": "CaSO4", "space_group": "Cmcm", "lattice_lengths_A": [6.945, 6.18, 6.971], "face": "(100)", "cells_in_the_ending": 1, "outer_planes_before_relaxing": "O₂, Ca₂S₂O₄ at 1.2 Å, O₂ at 2.4 Å", "on_the_relaxed_bare_face": "each element's outermost atom lies at a depth of 0.0 Å for O, 1.1 Å for S and 1.2 Å for Ca", "note": "The lattice lengths are the unstrained crystal's, and the bare levels the strained film's.", "hse06_gap_eV": 8.22, "r2scan_rvv10_gap_without_spin_orbit_coupling_eV": 6.95, "spin_orbit_coupling_included": false, "bare_ionisation_energy_eV": 8.85, "bare_electron_affinity_eV": 0.64}, "fit": "2 cells of CaSO₄(100) on 3 of CuBSe₂(101), with [010] along [11-1], in 86.9 Å² and 240 atoms; the film is strained by +3.8% and −2.8% in the plane and +0.3% along its normal", "values": {"valence_offset_eV": -4.1, "conduction_offset_eV": 1.77, "work_of_separation_J_per_m2": 0.3, "shortest_distance_across_A": 2.11, "interface_dipole_eV": -0.49, "alignment": "straddling (type I), with the lower conduction edge in CuBSe₂ and the higher valence edge in CuBSe₂"}, "standard_errors": {}, "definitions": {"valence_offset_eV": "The film's valence edge less the substrate's.", "conduction_offset_eV": "The film's conduction edge less the substrate's.", "work_of_separation_J_per_m2": "The energy to part the interface into two relaxed slabs, with the film still strained.", "shortest_distance_across_A": "The shortest distance between an atom of the substrate and one of the film.", "interface_dipole_eV": "How far joining raises the film's levels against the substrate's, from where a common vacuum level puts them."}, "search": ["the learned potential PET-MAD, with D3's dispersion, relaxed 32 placings of 2 pairs of endings, and has a work of separation of 0.41 J/m² for this one", "CuBSe₂ ends, before relaxing and in one cell of its face, in Cu, Se at 0.6 Å, Cu at 1.2 Å, Se at 1.9 Å", "CaSO₄ ends, before relaxing and in one cell of its face, in O₂, Ca₂S₂O₄ at 1.2 Å, O₂ at 2.4 Å"], "other_endings": ["in the same DFT with CuBSe₂ ending in Se, B at 0.4 Å, Se at 0.9 Å, B at 1.5 Å, which ranks 0.07 J/m² behind: valence offset −2.90 eV, conduction offset +2.97 eV, dipole +0.21 eV and work of separation 0.23 J/m², with a bare ionisation energy of 5.74 eV for CuBSe₂ and O–Se nearest across (its joined cell's furthest atom, of B, moved 0.81 Å)"], "bonding": "shortest distance across 2.11 Å (O–Cu, the film's atom first); contacts within 1.17 times their covalent radii and 0.7 Å of both atoms' shortest: O–Cu 2.3 per nm² at 2.11–2.14 Å, Ca–Se 2.3 per nm² at 3.18–3.38 Å", "structure": {"cell_A": [[-2.637, 5.495, 0.0], [-13.183, -5.495, 0.0], [0.0, 0.0, 53.76]], "symbols": "Se B Se B Se Cu Se Cu Se B Se B Se Cu Se Cu Se B Se B Se Cu Se Cu Se B Se B Se Cu Se Cu Se B Se B Se Cu Se Cu Se B Se B Se Cu Se Cu Se B Se B Se Cu Se Cu Se B Se B Se Cu Se Cu Se B Se B Se Cu Se Cu Se B Se B Se Cu Se Cu Se B Se B Se Cu Se Cu Se B Se B Se Cu Se Cu O O Ca Ca S S O O O O O O O O Ca Ca S S O O O O O O O O Ca Ca S S O O O O O O O O Ca Ca S S O O O O O O O O Ca Ca S S O O O O O O O O Ca Ca S S O O O O O O O O Ca Ca S S O O O O O O O O Ca Ca S S O O O O O O O O Ca Ca S S O O O O O O O O Ca Ca S S O O O O O O O O Ca Ca S S O O O O O O O O Ca Ca S S O O O O O O", "substrate_atoms": 96, "positions_from_the_learned_potential_A": [[-6.63, 0.52, 7.41], [-7.62, 1.99, 8.29], [-4.18, -1.68, 8.1], [-5.28, -0.08, 8.82], [-9.31, 1.63, 9.22], [-5.33, 3.47, 9.95], [-1.07, -0.43, 10.58], [-7.91, 1.29, 11.11], [-6.59, 3.1, 11.93], [-5.28, -0.84, 12.3], [-9.47, 0.86, 12.87], [-5.27, 2.55, 13.45], [-3.96, 4.12, 13.81], [-7.91, 0.44, 14.61], [-6.35, 2.13, 15.18], [-5.27, -1.68, 15.76], [-9.23, 0.13, 16.55], [-5.27, 1.7, 16.92], [-4.2, 3.39, 17.5], [-2.64, -0.41, 18.08], [-6.59, 1.16, 18.44], [-7.91, 2.97, 19.23], [-3.74, -0.82, 19.8], [-5.35, 0.83, 20.45], [-9.28, 2.71, 21.14], [-5.28, 4.22, 21.51], [-6.95, 0.47, 22.19], [-8.08, 2.2, 22.74], [-6.7, 3.78, 23.03], [-10.29, 0.25, 23.6], [-8.97, 1.91, 24.54], [-5.17, 2.77, 24.3], [-1.35, 0.52, 7.41], [-2.35, 1.99, 8.29], [-14.73, -1.68, 8.1], [-2.64, 5.41, 8.82], [-4.04, 1.63, 9.22], [-13.24, -2.02, 9.95], [-11.62, -0.43, 10.58], [-2.63, 1.29, 11.11], [-14.5, -2.4, 11.93], [-2.64, 4.66, 12.3], [-4.2, 0.86, 12.87], [-13.18, -2.94, 13.45], [-11.86, -1.37, 13.81], [-2.64, 0.44, 14.61], [-1.08, 2.13, 15.18], [-2.64, 3.82, 15.76], [-3.96, 0.13, 16.55], [-13.18, -3.8, 16.92], [-12.11, -2.1, 17.5], [-13.18, -0.41, 18.08], [-1.32, 1.16, 18.44], [-2.64, 2.97, 19.23], [-14.23, -0.87, 19.82], [-13.14, -4.67, 20.36], [-3.98, 2.64, 21.13], [-13.13, -1.3, 21.56], [-1.56, 0.4, 22.04], [-2.64, 2.1, 22.65], [-14.48, -1.85, 23.05], [-5.08, 0.35, 23.57], [-3.3, 1.6, 24.48], [-13.35, -3.02, 24.73], [-11.9, 0.52, 7.41], [-10.26, -3.5, 8.29], [-9.46, -1.68, 8.1], [-10.55, -0.08, 8.82], [-11.95, -3.86, 9.22], [-7.97, -2.02, 9.95], [-6.34, -0.43, 10.58], [-10.54, -4.21, 11.11], [-9.23, -2.4, 11.93], [-10.55, -0.84, 12.3], [-12.11, -4.64, 12.87], [-7.91, -2.94, 13.45], [-6.59, -1.37, 13.81], [-13.18, 0.44, 14.61], [-8.99, -3.37, 15.18], [-10.55, -1.68, 15.76], [-14.5, 0.13, 16.55], [-10.55, 1.7, 16.92], [-6.83, -2.1, 17.5], [-7.91, -0.41, 18.08], [-11.86, 1.16, 18.44], [-10.55, -2.53, 19.23], [-9.0, -0.82, 19.8], [-10.56, 0.86, 20.39], [-11.83, -2.87, 21.19], [-7.97, -1.26, 21.56], [-12.08, 0.41, 22.12], [-10.57, -3.44, 22.77], [-9.27, -1.79, 23.08], [-12.96, -5.29, 23.5], [-11.31, -4.03, 24.55], [-7.7, -1.7, 24.85], [-2.58, 5.11, 46.35], [-5.88, 3.6, 46.35], [-4.97, 1.79, 45.11], [-0.84, 1.42, 45.1], [-3.66, -1.01, 45.28], [-2.15, 4.22, 45.28], [-2.87, 2.91, 45.31], [-2.94, 0.29, 45.31], [-5.11, -0.64, 45.35], [-13.89, -1.65, 45.36], [-6.01, 3.78, 43.99], [-2.44, 4.92, 43.99], [-1.19, 2.27, 42.9], [-4.63, 0.94, 42.9], [-3.63, -1.01, 41.72], [-2.18, 4.22, 41.72], [-4.98, 1.74, 41.7], [-0.83, 1.47, 41.7], [-1.56, 0.19, 41.72], [-4.25, 3.02, 41.72], [-6.42, 2.04, 41.69], [-12.57, -4.33, 41.69], [-4.58, 0.94, 40.52], [-1.22, 2.27, 40.52], [-2.55, 5.01, 39.41], [-5.92, 3.68, 39.41], [-4.94, 1.73, 38.22], [-0.87, 1.47, 38.22], [-3.66, -1.01, 38.22], [-2.17, 4.21, 38.22], [-2.89, 2.93, 38.23], [-2.93, 0.27, 38.22], [-5.1, -0.69, 38.23], [-13.9, -1.6, 38.22], [-5.9, 3.69, 37.04], [-2.54, 5.02, 37.03], [-1.23, 2.27, 35.92], [-4.6, 0.94, 35.93], [-3.62, -1.02, 34.74], [-2.19, 4.22, 34.74], [-4.97, 1.73, 34.74], [-0.85, 1.47, 34.74], [-1.57, 0.18, 34.74], [-4.25, 3.02, 34.73], [-6.42, 2.06, 34.74], [-12.58, -4.35, 34.74], [-4.58, 0.94, 33.55], [-1.22, 2.27, 33.55], [-2.55, 5.01, 32.44], [-5.92, 3.68, 32.44], [-4.96, 1.74, 31.33], [-0.87, 1.49, 31.3], [-3.66, -1.01, 31.27], [-2.18, 4.22, 31.25], [-2.89, 2.93, 31.23], [-2.93, 0.28, 31.26], [-5.11, -0.71, 31.26], [-13.91, -1.58, 31.22], [-5.92, 3.7, 30.07], [-2.56, 5.03, 30.05], [-1.2, 2.14, 28.92], [-4.65, 1.07, 29.07], [-3.62, -0.99, 27.92], [-2.15, 4.18, 27.89], [-5.01, 1.71, 27.78], [-0.8, 1.46, 27.67], [-1.53, 0.19, 27.49], [-4.25, 2.98, 27.61], [-6.44, 2.1, 27.73], [-12.54, -4.4, 27.68], [-4.69, 0.72, 26.74], [-14.28, -3.07, 26.58], [-9.17, 2.36, 46.35], [-12.47, 0.85, 46.35], [-11.56, -0.96, 45.11], [-7.43, -1.33, 45.1], [-10.25, -3.76, 45.28], [-8.74, 1.47, 45.28], [-9.46, 0.17, 45.31], [-9.53, -2.46, 45.31], [-11.7, -3.39, 45.35], [-7.3, 1.1, 45.36], [-12.6, 1.04, 43.99], [-9.03, 2.17, 43.99], [-7.78, -0.48, 42.9], [-11.22, -1.81, 42.9], [-10.22, -3.76, 41.72], [-8.77, 1.47, 41.72], [-11.57, -1.01, 41.7], [-7.43, -1.28, 41.7], [-8.15, -2.56, 41.72], [-10.85, 0.28, 41.72], [-13.02, -0.7, 41.69], [-5.98, -1.59, 41.69], [-11.18, -1.81, 40.52], [-7.81, -0.48, 40.52], [-9.14, 2.27, 39.41], [-12.51, 0.94, 39.41], [-11.53, -1.02, 38.22], [-7.46, -1.28, 38.22], [-10.25, -3.76, 38.22], [-8.76, 1.47, 38.22], [-9.48, 0.18, 38.23], [-9.52, -2.48, 38.22], [-11.7, -3.44, 38.23], [-7.31, 1.15, 38.22], [-12.49, 0.94, 37.04], [-9.13, 2.27, 37.03], [-7.82, -0.48, 35.92], [-11.19, -1.81, 35.93], [-10.22, -3.76, 34.74], [-8.78, 1.47, 34.74], [-11.57, -1.01, 34.74], [-7.44, -1.28, 34.74], [-8.16, -2.57, 34.74], [-10.84, 0.27, 34.73], [-13.01, -0.69, 34.74], [-5.99, -1.6, 34.74], [-11.18, -1.81, 33.55], [-7.81, -0.48, 33.55], [-9.14, 2.27, 32.44], [-12.51, 0.94, 32.44], [-11.54, -1.01, 31.29], [-7.47, -1.27, 31.3], [-10.26, -3.76, 31.26], [-8.76, 1.48, 31.25], [-9.48, 0.19, 31.21], [-9.53, -2.48, 31.24], [-11.7, -3.45, 31.26], [-7.31, 1.17, 31.24], [-12.54, 0.94, 30.06], [-9.11, 2.29, 30.05], [-7.72, -0.52, 28.88], [-11.26, -1.71, 29.0], [-10.23, -3.72, 27.84], [-8.74, 1.41, 27.82], [-11.55, -0.98, 27.73], [-7.37, -1.33, 27.7], [-8.12, -2.61, 27.68], [-10.85, 0.33, 27.7], [-13.01, -0.65, 27.64], [-5.94, -1.68, 27.68], [-11.11, -1.84, 26.63], [-7.75, -0.52, 26.5]], "relaxed_positions_A": [[-6.63, 0.52, 7.41], [-7.62, 1.99, 8.29], [-4.18, -1.68, 8.1], [-5.28, -0.08, 8.82], [-9.31, 1.63, 9.22], [-5.33, 3.47, 9.95], [-1.07, -0.43, 10.58], [-7.91, 1.29, 11.11], [-6.59, 3.1, 11.93], [-5.28, -0.84, 12.3], [-9.47, 0.86, 12.87], [-5.27, 2.55, 13.45], [-3.96, 4.12, 13.81], [-7.91, 0.44, 14.61], [-6.35, 2.13, 15.18], [-5.27, -1.68, 15.76], [-9.23, 0.13, 16.55], [-5.27, 1.7, 16.92], [-4.2, 3.39, 17.5], [-2.64, -0.41, 18.08], [-6.59, 1.16, 18.44], [-7.91, 2.97, 19.23], [-3.74, -0.83, 19.8], [-5.36, 0.82, 20.46], [-9.28, 2.69, 21.15], [-5.28, 4.21, 21.5], [-6.95, 0.45, 22.2], [-8.08, 2.17, 22.73], [-6.7, 3.75, 23.02], [-10.32, 0.24, 23.62], [-8.93, 1.87, 24.57], [-5.18, 2.76, 24.3], [-1.35, 0.52, 7.41], [-2.35, 1.99, 8.29], [-14.73, -1.68, 8.1], [-2.64, 5.41, 8.82], [-4.04, 1.63, 9.22], [-13.24, -2.02, 9.95], [-11.62, -0.43, 10.58], [-2.63, 1.29, 11.11], [-14.5, -2.4, 11.93], [-2.64, 4.66, 12.3], [-4.2, 0.86, 12.87], [-13.18, -2.94, 13.45], [-11.86, -1.37, 13.81], [-2.64, 0.44, 14.61], [-1.08, 2.13, 15.18], [-2.64, 3.82, 15.76], [-3.96, 0.13, 16.55], [-13.18, -3.8, 16.92], [-12.11, -2.1, 17.5], [-13.18, -0.41, 18.08], [-1.32, 1.16, 18.44], [-2.64, 2.97, 19.23], [-14.23, -0.87, 19.82], [-13.15, -4.68, 20.37], [-3.99, 2.63, 21.13], [-13.13, -1.3, 21.55], [-1.56, 0.39, 22.06], [-2.66, 2.09, 22.63], [-14.49, -1.86, 23.04], [-5.08, 0.32, 23.57], [-3.31, 1.61, 24.48], [-13.34, -3.01, 24.67], [-11.9, 0.52, 7.41], [-10.26, -3.5, 8.29], [-9.46, -1.68, 8.1], [-10.55, -0.08, 8.82], [-11.95, -3.86, 9.22], [-7.97, -2.02, 9.95], [-6.34, -0.43, 10.58], [-10.54, -4.21, 11.11], [-9.23, -2.4, 11.93], [-10.55, -0.84, 12.3], [-12.11, -4.64, 12.87], [-7.91, -2.94, 13.45], [-6.59, -1.37, 13.81], [-13.18, 0.44, 14.61], [-8.99, -3.37, 15.18], [-10.55, -1.68, 15.76], [-14.5, 0.13, 16.55], [-10.55, 1.7, 16.92], [-6.83, -2.1, 17.5], [-7.91, -0.41, 18.08], [-11.86, 1.16, 18.44], [-10.55, -2.53, 19.23], [-9.0, -0.82, 19.81], [-10.56, 0.85, 20.39], [-11.84, -2.88, 21.18], [-7.97, -1.27, 21.56], [-12.09, 0.4, 22.12], [-10.58, -3.45, 22.75], [-9.28, -1.8, 23.08], [-12.97, -5.32, 23.53], [-11.3, -4.01, 24.56], [-7.65, -1.75, 24.78], [-2.57, 5.11, 46.35], [-5.88, 3.6, 46.35], [-4.97, 1.79, 45.1], [-0.84, 1.42, 45.1], [-3.66, -1.01, 45.28], [-2.15, 4.22, 45.27], [-2.87, 2.91, 45.3], [-2.94, 0.29, 45.31], [-5.11, -0.64, 45.35], [-13.89, -1.65, 45.35], [-6.01, 3.78, 43.99], [-2.44, 4.92, 43.99], [-1.18, 2.27, 42.89], [-4.63, 0.94, 42.9], [-3.63, -1.01, 41.71], [-2.18, 4.22, 41.71], [-4.98, 1.74, 41.7], [-0.83, 1.47, 41.7], [-1.56, 0.19, 41.72], [-4.25, 3.02, 41.72], [-6.42, 2.04, 41.68], [-12.57, -4.33, 41.68], [-4.58, 0.94, 40.52], [-1.22, 2.27, 40.51], [-2.55, 5.01, 39.4], [-5.92, 3.68, 39.41], [-4.94, 1.73, 38.22], [-0.87, 1.47, 38.22], [-3.66, -1.01, 38.22], [-2.16, 4.21, 38.22], [-2.89, 2.93, 38.22], [-2.93, 0.27, 38.21], [-5.1, -0.69, 38.22], [-13.9, -1.6, 38.22], [-5.9, 3.69, 37.03], [-2.54, 5.02, 37.03], [-1.23, 2.27, 35.92], [-4.6, 0.94, 35.92], [-3.62, -1.02, 34.74], [-2.19, 4.22, 34.73], [-4.97, 1.73, 34.74], [-0.85, 1.47, 34.74], [-1.57, 0.18, 34.74], [-4.25, 3.02, 34.73], [-6.42, 2.06, 34.74], [-12.58, -4.35, 34.74], [-4.58, 0.94, 33.55], [-1.22, 2.27, 33.55], [-2.55, 5.01, 32.44], [-5.92, 3.68, 32.44], [-4.96, 1.75, 31.3], [-0.86, 1.47, 31.25], [-3.66, -1.0, 31.26], [-2.17, 4.21, 31.25], [-2.89, 2.92, 31.25], [-2.93, 0.29, 31.28], [-5.1, -0.7, 31.27], [-13.91, -1.59, 31.23], [-5.92, 3.72, 30.06], [-2.55, 5.0, 30.05], [-1.2, 2.15, 28.94], [-4.65, 1.05, 29.08], [-3.61, -1.0, 27.86], [-2.15, 4.17, 27.82], [-5.01, 1.7, 27.79], [-0.78, 1.46, 27.68], [-1.52, 0.19, 27.53], [-4.25, 2.98, 27.66], [-6.44, 2.1, 27.75], [-12.53, -4.4, 27.72], [-4.69, 0.74, 26.75], [-14.26, -3.08, 26.59], [-9.17, 2.36, 46.35], [-12.47, 0.85, 46.35], [-11.56, -0.96, 45.1], [-7.43, -1.33, 45.1], [-10.25, -3.76, 45.28], [-8.74, 1.47, 45.27], [-9.46, 0.17, 45.3], [-9.53, -2.46, 45.31], [-11.7, -3.39, 45.35], [-7.3, 1.1, 45.35], [-12.6, 1.04, 43.99], [-9.03, 2.17, 43.99], [-7.78, -0.48, 42.89], [-11.22, -1.81, 42.9], [-10.22, -3.76, 41.71], [-8.77, 1.47, 41.71], [-11.57, -1.01, 41.7], [-7.42, -1.28, 41.7], [-8.15, -2.56, 41.72], [-10.84, 0.28, 41.72], [-13.01, -0.7, 41.68], [-5.98, -1.59, 41.68], [-11.17, -1.81, 40.52], [-7.81, -0.48, 40.51], [-9.14, 2.27, 39.4], [-12.51, 0.94, 39.41], [-11.53, -1.02, 38.22], [-7.46, -1.28, 38.22], [-10.25, -3.76, 38.22], [-8.76, 1.47, 38.22], [-9.48, 0.18, 38.22], [-9.52, -2.48, 38.21], [-11.7, -3.44, 38.22], [-7.31, 1.15, 38.22], [-12.49, 0.94, 37.03], [-9.13, 2.27, 37.03], [-7.82, -0.48, 35.92], [-11.19, -1.81, 35.92], [-10.22, -3.76, 34.74], [-8.78, 1.47, 34.73], [-11.56, -1.01, 34.74], [-7.44, -1.28, 34.74], [-8.16, -2.57, 34.74], [-10.84, 0.27, 34.73], [-13.01, -0.69, 34.74], [-5.99, -1.6, 34.74], [-11.17, -1.81, 33.55], [-7.81, -0.48, 33.55], [-9.14, 2.27, 32.44], [-12.51, 0.94, 32.44], [-11.54, -1.0, 31.25], [-7.46, -1.28, 31.23], [-10.26, -3.76, 31.25], [-8.75, 1.47, 31.24], [-9.47, 0.18, 31.23], [-9.53, -2.47, 31.25], [-11.71, -3.44, 31.28], [-7.3, 1.16, 31.26], [-12.55, 0.95, 30.05], [-9.1, 2.27, 30.05], [-7.73, -0.52, 28.89], [-11.27, -1.72, 29.01], [-10.22, -3.71, 27.75], [-8.73, 1.4, 27.71], [-11.55, -0.97, 27.75], [-7.37, -1.33, 27.7], [-8.12, -2.61, 27.71], [-10.85, 0.33, 27.75], [-13.01, -0.65, 27.66], [-5.93, -1.68, 27.7], [-11.1, -1.81, 26.64], [-7.75, -0.54, 26.5]], "largest_force_eV_per_A": 0.088}, "run_times": ["structure search with the learned potential PET-MAD and D3 (240 atoms): 1,117 s on 16 vCPUs (AMD EPYC).", "r²SCAN+rVV10 potentials and edges of a bulk crystal in our DFT code, 2 runs (8 to 12 atoms): 5 to 9 s each on 16 vCPUs (AMD EPYC).", "HSE06 band edges of a bulk crystal in our DFT code, 2 runs (8 to 12 atoms): 8 to 15 s each on 16 vCPUs (AMD EPYC).", "r²SCAN+rVV10 relaxation of a slab in our DFT code, 5 runs (96 to 240 atoms): 193 to 2,362 s each on 16 vCPUs (Intel Xeon).", "r²SCAN+rVV10 single point of a slab in our DFT code, 5 runs (96 to 240 atoms): 92 to 684 s each on 16 vCPUs (AMD EPYC, Intel Xeon)."]}